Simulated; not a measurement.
{"formula": "Ir2(SO4)3", "space_group": "R-3", "property": "orbital make-up of the electronic states", "method": {"name": "r²SCAN, with Löwdin's projections of the states", "program": "our DFT code", "known_error": "In our tests on 61 crystals, our DFT code and VASP agreed within 0.05 eV on a centre and 1 point on a share nine times in ten, but another choice of orbitals often changes a share by 10 to 60% of itself, and typically moves a centre by 0.1 eV, or by 0.3 for an early metal's d and 0.7 for a metal's p."}, "notes": ["Our DFT code projects the states on free atoms' orbitals, made orthogonal by Löwdin's method, and our own script averages over energy, so counts and shares are approximate.", "A shell's centre is the mean energy of the middle 80% of its filled states, over all its element's atoms, and its marks are the means around their 10% and 90% points. Its count includes its share of the bonds, so a formally empty shell has one too.", "What a shell has below the lowest energy that is counted, as in the 2s bands of N, O and F, is left out, so its count can be short.", "Energies are from the valence-band top, and states are counted down to −12 eV. A shell may have gaps between its marks, so its centre is a mean and needn't be a level. Weight in a distant band can pull a mark far out, and the centre too.", "The shares of the highest filled and the lowest empty state are means over any states that are degenerate with them. Those within 0.3 eV can differ, since a flatter band nearby can outweigh that state.", "The rest of the states lies in shells that aren't named, such as most elements' outer s, or in no orbital, as between the atoms. Most metals' empty p shells aren't projected on, so their neighbours' counts and shares take in part of that weight.", "These states are calculated without spin–orbit coupling, which would split Ir 5d.", "The remaining notes are on the crystal's structure and ground state.", "In our tests on compounds of Rh, Ir, Pd, Pt or Au with oxygen or a halogen, the gap in r²SCAN was typically 30 to 50% narrower than HSE06's, which may itself be too wide.", "With spin–orbit coupling a gap in r²SCAN is usually too narrow, so it needn't be nearer the real one than the gap without."], "structure": {"cell": {"a": 8.169, "c": 22.211}, "sites": [["Ir", "6c", 0, 0, 0.1433], ["Ir", "6c", 0, 0, 0.3466], ["S", "18f", 0.0029, 0.2944, 0.7493], ["O", "18f", 0.0011, 0.2145, 0.8086], ["O", "18f", 0.0539, 0.2174, 0.0869], ["O", "18f", 0.097, 0.5281, 0.0671], ["O", "18f", 0.0939, 0.525, 0.3693]], "relaxed_in": "r²SCAN", "starting_structure": "a guess, made by putting other elements into another crystal's structure, and relaxing or resizing it with learned potentials"}, "values": {"filled_shells": {"Ir 5d": {"electrons_per_atom": 7.1, "centre_eV": -2.08, "lower_mark_eV": -7.9, "upper_mark_eV": -0.2}, "S 3p": {"electrons_per_atom": 1.2, "centre_eV": -8.28, "lower_mark_eV": -9.6, "upper_mark_eV": -4.1}, "O 2p": {"electrons_per_atom": 4.8, "centre_eV": -5.12, "lower_mark_eV": -9.4, "upper_mark_eV": -2.2}}, "shares_within_0.3_eV_of_the_valence_band_top_percent": {"Ir 5d": 67, "O 2p": 31, "S 3p": 1, "the rest": 2}, "shares_within_0.3_eV_of_the_conduction_band_bottom_percent": {"Ir 5d": 62, "O 2p": 20, "S 3p": 3, "the rest": 14}, "shares_of_the_highest_filled_state_percent": {"Ir 5d": 65, "O 2p": 33, "the rest": 2}, "shares_of_the_lowest_empty_state_percent": {"Ir 5d": 63, "O 2p": 18, "S 3p": 5, "the rest": 15}}, "ground_state": {"method": "r²SCAN", "program": "our DFT code", "energy_above_hull_meV_per_atom": 0, "magnetic_order": "none"}, "run_times": {"this_property": ["Our DFT code, r²SCAN single point with density of states (34 atoms, 4×4×4 k-mesh, 9×9×9 k-mesh for the density of states): 61 s on 16 vCPUs (AMD EPYC)."]}}